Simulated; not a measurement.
{"formula": "CaRhP2O7", "space_group": "Imma", "property": "Bader charges", "method": {"name": "r²SCAN, with Bader's analysis of the density", "program": "our DFT code", "known_error": "In our tests on over 100 crystals, our DFT code's and VASP's mean charges of an element differed by 0.01 e in the median, and by about 0.3 e at most, in perchlorates, where our DFT code's match a calculation with all the electrons."}, "notes": ["Sites are numbered by element in the order of the structure's list, and are given only where an element's atoms differ by 0.05 e or more.", "A Bader charge is not an oxidation state: in a salt it's usually smaller, and in an alloy it also counts how the atoms share the space.", "Our own script averages the atoms' charges, and gives any maximum of the density on a bond between two like atoms of a non-metal or metalloid to those atoms.", "Electrons between the atoms, as in an electride, count as an atom's unless the density has a maximum there.", "The remaining notes are on the crystal's structure and ground state.", "Without a U, r²SCAN can turn an insulating oxide or halide with moments into a metal.", "r²SCAN can give a metal moments that are too large, or that the real one lacks, and can choose the wrong order."], "caution": "The crystal's structure or ground state is in some doubt; see the notes after the results.", "structure": {"cell": {"a": 5.565, "b": 13.161, "c": 7.321}, "sites": [["Ca", "4a", 0, 0, 0], ["Rh", "4c", 0.25, 0.25, 0.25], ["P", "8h", 0, 0.1413, 0.5629], ["O", "4e", 0, 0.25, 0.664], ["O", "8h", 0, 0.0588, 0.7006], ["O", "16j", 0.2288, 0.1396, 0.4434]], "relaxed_in": "r²SCAN", "starting_structure": "a guess, made by putting other elements into another crystal's structure, and relaxing or resizing it with learned potentials"}, "values": {"mean_charges_e": {"Ca": 1.7, "Rh": 1.0, "P": 3.87, "O": -1.49}, "charges_of_unlike_sites_e": {"O1": -1.6, "O2": -1.55, "O3": -1.43}, "mean_basin_volumes_Å3": {"Ca": 12.2, "Rh": 14.9, "P": 2.8, "O": 14.5}}, "ground_state": {"method": "r²SCAN", "program": "our DFT code", "energy_above_hull_meV_per_atom": 5, "magnetic_order": "ferromagnetic", "kind_of_order_is_decided_in_this_method": false}, "notes_on_the_results": {"notes": ["The remaining notes are on the crystal's structure and ground state.", "The crystal's relaxation began in space group Pnma with 44 atoms in the primitive cell, and ended within 0.03 Å of the higher symmetry of space group Imma.", "The magnetic order is undecided, since the lowest states are too close to rank with confidence.", "The ground state's Fermi level lies about 1.9 eV below a gap of about 0.4 eV, with 2 holes between them for every 22 atoms."]}, "run_times": {"this_property": ["Our DFT code, r²SCAN single point with Bader charges (44 atoms, 160 k-points, spin-polarised): 2.8 min on 16 vCPUs (AMD EPYC)."]}}